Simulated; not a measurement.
{"formula": "Fr2RbHgF6", "space_group": "Fm-3m", "property": "effective masses", "method": {"name": "r²SCAN without spin–orbit coupling or phonons, as the bare bands' conductivity masses, averaged over each edge's carriers at 300 K", "program": "The DFT code and BoltzTraP2 26.3.1", "known_error": "Our tests don't cover masses that fail their checks, or that are from a gap under 0.1 eV."}, "notes": ["The remaining notes are on the crystal's structure and ground state.", "Nearly all the compounds of Fr from which the hull is built are copies of like elements' compounds, so a missing competing phase is likelier than usual.", "The ground state's two gaps alone don't show whether spin–orbit coupling has inverted the bands.", "r²SCAN can choose the wrong magnetic order, or give one to a crystal that really has none."], "caution": "Some of these results are doubtful; see the notes after them.", "values": {"electron_mass_mₑ": null, "hole_mass_mₑ": null}, "structure": {"cell": {"a": 9.64}, "sites": [["Fr", "8c", 0.25, 0.25, 0.25], ["Rb", "4a", 0, 0, 0], ["Hg", "4b", 0.5, 0.5, 0.5], ["F", "24e", 0.2744, 0, 0]], "relaxed_in": "r²SCAN", "starting_structure": "a guess, made by putting other elements into another crystal's structure, with its cell estimated from like compounds, by learned potentials and a fit to DFT's volumes"}, "ground_state": {"method": "r²SCAN", "program": "dft", "energy_above_hull_meV_per_atom": 0, "magnetic_order": "ferromagnetic", "kind_of_order_is_decided_in_this_method": false}, "notes_on_the_results": {"notes": ["Carrier masses, by BoltzTraP2 on the DFT code's bands in r²SCAN without spin–orbit coupling, whose gap is 0.07 eV. They are averaged over the carriers in all of a band edge's valleys at 300 K, with one relaxation time, and over magnetic domains. The figures in these notes are only a guide, and aren't given as values.", "Electrons, whose edge lies at X: 2.19 mₑ in all directions. Their density-of-states mass, that of one band with both spins which would hold as many carriers as all their valleys do, is 1.57 mₑ. At the edge's own wavevector, the next band of its spin lies 5.24 eV higher. Among the states within 0.1 eV of the edge, that vertical distance falls to about 4.11 eV. The other spin's edge lies about 4.00 eV higher.", "Holes, whose edge lies at L: 2.10 mₑ in all directions. Their density-of-states mass, that of one band with both spins which would hold as many carriers as all their valleys do, is 5.24 mₑ. At the edge's own wavevector, the next band of its spin lies 1.41 eV lower. Among the states within 0.1 eV of the edge, that vertical distance falls to about 1.30 eV. The other spin's edge lies about 0.38 eV lower.", "With a gap under 0.1 eV the masses are unsure, since a slight error in the levels could close it, or change a light mass greatly.", "The remaining notes are on the crystal's structure and ground state.", "The magnetic order is undecided, since the lowest states are too close to rank with confidence.", "A distortion to a lower symmetry strains the crystal by up to 2.5% and shifts atoms by up to 0.06 Å, which is averaged out in the structure that is given.", "In r²SCAN, a gap as narrow as this crystal's is often half the real one, or less."]}, "run_times": {"this_property": ["r²SCAN single point with band energies, 6 runs (10 atoms, 384 k-points, spin-polarised): from 16 s (bands at 30 k-points) to 40 s (bands at 320 k-points) on 16 vCPUs, summing to 2.7 min.", "BoltzTraP2, band interpolation and Boltzmann transport (10 atoms, 3 bands, 418 irreducible k-points): 4 s on 4 vCPUs (AMD EPYC).", "Together these used 43 vCPU-minutes."]}}